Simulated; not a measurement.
{"formula": "As8Se9", "space_group": "R-3m", "property": "lattice thermal conductivity", "of": {"temperature_K": 300}, "method": {"name": "harmonic phonons by finite displacements in r²SCAN+rVV10", "program": "Our DFT code for the forces and phonopy 4.13 for the interpolation, with our own scripts for the force constants and sums", "known_error": "In our tests of r²SCAN, 11 of 136 crystals with a measured structure had an imaginary mode, and in 7 crystals whose lowest mode was at 20i to 73i cm⁻¹, VASP's lay within 9 cm⁻¹ of it."}, "notes": ["The electrons are smeared by 0.15 eV, which weakens any anomaly that comes from the Fermi surface.", "In a metal an imaginary mode can depend on the functional: in our test on a compound without moments, one of about 70i cm⁻¹ in r²SCAN was a real 75 in PBEsol.", "The k-points can move a metal's low modes far: in our tests a denser mesh raised one by half in one metal, and made a large imaginary one real in another.", "Wavevectors q are in the reciprocal axes of the conventional cell."], "caution": "Some of these results are doubtful; see the notes after them.", "structure": {"cell": {"a": 3.765, "c": 95.658}, "sites": [["As", "6c", 0, 0, 0.1163], ["As", "6c", 0, 0, 0.1735], ["As", "6c", 0, 0, 0.3517], ["As", "6c", 0, 0, 0.4131], ["Se", "3a", 0, 0, 0], ["Se", "6c", 0, 0, 0.0646], ["Se", "6c", 0, 0, 0.2352], ["Se", "6c", 0, 0, 0.2998], ["Se", "6c", 0, 0, 0.465]], "relaxed_in": "r²SCAN+rVV10", "starting_structure": "a guess, made by putting other elements into another crystal's structure, and relaxing or resizing it with learned potentials"}, "values": {"conductivity_W_per_m_K": null}, "ground_state": {"method": "r²SCAN+rVV10", "program": "our DFT code", "energy_above_hull_meV_per_atom": 36, "magnetic_order": "none"}, "notes_on_the_results": {"notes": ["No conductivity was calculated, since the Boltzmann equation needs every phonon to be real.", "The imaginary modes weren't calculated again with more k-points, although too few can make one where the bands are steep.", "There are imaginary modes at 2 of the 4 wavevectors that were calculated. The lowest calculated mode is 52i cm⁻¹ at q = (1/2, 0, 1/2). It has 93% of its kinetic energy on As, and moves the atoms mostly along c. As moves furthest. So the crystal, as calculated, would distort at 0 K, unless zero-point motion prevents it. Heat can make such a structure stable, which harmonic phonons can't show.", "The remaining notes are on the crystal's structure and ground state.", "Another structure of this formula, one built by analogy with a form of As₈S₉, in space group P2/c, made of separate As₄Se₄ and As₄Se₅ groups, lies 14 meV per atom below the crystal.", "The ground state's bands, in r²SCAN+rVV10, touch or overlap only slightly, and that functional can close a real gap."]}, "run_times": {"this_property": ["Our DFT code, r²SCAN+rVV10 single point, 64 runs: from 13 s (17 atoms, 200 k-points) to 2.2 min (34 atoms, 100 k-points) on 16 vCPUs, summing to 87 min.", "phonopy, phonon spectrum and thermal properties from given force constants (17 atoms): 2 s on 4 vCPUs (AMD EPYC).", "phonopy, phonon density of states from given force constants (17 atoms): 1 s on 4 vCPUs (AMD EPYC).", "Together these used 23 vCPU-hours."]}}